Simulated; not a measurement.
{"property": "local vibrational modes of a defect", "host": "α-quartz SiO₂", "formula": "SiO2", "defect": "an interstitial O", "symbol": "O_i", "charge": "+1", "space_group_of_the_host": "P3_221", "series": ["Local modes of an interstitial atom in α-quartz SiO₂", "Local modes of O_i in α-quartz SiO₂, by charge", "Local modes of O_i(+1) across hosts"], "method": "Every value is calculated by DFT, and not measured, in the plane-wave PAW program VASP 6.6.1, and is in the meta-GGA r²SCAN unless it's under another method's name. The cell has 72 sites, on the lattice of r²SCAN in our DFT code, with one mean-value k-point, a cutoff of 500 eV and the PAW files O_GW_new and Si. Its charge has a uniform background, and its forces no correction for that. Each run began with a rough one in PBEsol, from neutral atoms, whose mismatch in charge can set off a BRMIX warning there. The form and spin that it starts from were the lowest at this charge in HSE06, in a search of many sites, shapes and spins in our DFT code, on an earlier build, in which this charge is stable for some Fermi levels. That leaves out states whose carrier spreads into the host's bands. Such a search misses a lower form in about 4% of cases. r²SCAN relaxed that start, and moved the light atom (O#1) by ±0.02 Å along three axes. The other force constants began as the perfect supercell's in r²SCAN, with guessed springs for new bonds. Those that a local mode needs were then calculated, by further moves along it, until at least 95% of it lay along calculated moves. That analysis is by our own code. To compare methods, the screened hybrid HSE06 and the GGAs PBEsol and RPBE were each set to relax the defect in that cell, and to move one light atom there along its stiffest axis. All keep that one lattice. Each method's own would change its values. There is no dispersion term, spin–orbit coupling, temperature or zero-point expansion of the lattice.", "lab_check": "For modes of heavier atoms, r²SCAN passed a check against 45 measured lines in semiconductors, with none in an oxide. It found no mode for one. Its harmonic values of the rest were 2.0% off on average and 9% at worst, and its changes between defects in one host were 8% off, with the right sign in 269 of the 270 that were over 3%. HSE06 was about 2% off, and PBEsol and RPBE 3 to 4% too low. Over both H and heavier atoms, 45 isotope shifts were 4.6% off. Most of the measured lines were read in abstracts, reviews and tables, and no mode in a gap of the host's bands was among them.", "known_error": "In 95 defects in oxides, nitrides and other crystals with wide gaps, a cell of about twice this size changed local modes by 0.5% on average and 2.6% at most, but for one that relaxed otherwise. A 2×2×2 k-mesh changed those of about 120 defects by 0.2% on average and 3% at most. Harder PAW files at 950 eV changed 115 defects' modes by 0.5% on average and 7% at most. Moving every atom changed three defects' by at most 0.2%. A mode near a band's edge can count as local in one cell and not in another, and one can be missed if it's weakly localised, above all in a gap, or if it lies mostly on a displaced neighbour. Under 1,000 cm⁻¹ HSE06's values, which come from its forces, are now and then rough. ", "definitions": "A local mode here lies outside the perfect crystal's phonon bands (over 1% above their top, or in a gap and 2.5% clear of them), and has at least 30% of its kinetic energy on the light atoms and their neighbours. The defect's other atoms may have modes of their own, which are given apart, and only where they were calculated and lie over 2% above the bands. The point group is that of the atoms within about 3 Å of the defect, to 0.05 Å. Modes that it makes degenerate are given as one, at their mean, since the cell's shape and its k-points can split them, and can lower the point group too. Wavenumbers are harmonic unless they're called anharmonic, and are for each element's commonest isotope. Whether a mode shows in infrared absorption or Raman scattering isn't calculated. A light atom's force constants and own wavenumbers are with every other atom held, along its three principal axes, and aren't lines of a spectrum. Its quartiles are those of the wavenumbers among which its kinetic energy along that axis is shared once all atoms move. Inside the host's bands these are rough, since they rest mostly on the perfect crystal's force constants, and are no sharp lines. A small v is a vacancy.", "notes": ["In the run with a net spin of 3 μB the energy stopped changing before the density was self-consistent, so that energy is rough."], "structure_in_r²SCAN": {"shape": "One O lies 0.91 Å from a 2-fold site of O, with 1 O at 1.33 Å and 1 Si at 1.76 Å. Of the host's other atoms, these have drawn apart: Si–O from 1.62 to 2.64 Å.", "point_group": "C1", "atoms_Å": {"O#1": "0.000 0.000 0.000", "O#2": "-0.451 -1.167 0.458", "Si#3": "1.245 -0.057 -1.240", "O#4": "0.692 1.266 -1.915"}, "largest_force_left_eV/Å": 0.008}, "electrons_in_r²SCAN": {"net_spin_μB": 1, "moments_in_the_atoms'_spheres_μB": {"O#1": 0.4, "O#2": 0.4}, "least_gap_within_one_spin_at_the_k_point_eV": 0.95, "energies_of_other_net_spins_above_it_unrelaxed_eV": {"3 μB": 7.03}}, "top_of_the_host's_phonon_bands_in_r²SCAN": "1226 cm⁻¹, from the force constants of a perfect cell of 144 sites. Those lack the long-range field of the longest longitudinal optical waves, which may lie higher, or in a gap. Without that field a gap among the optical bands can also close, and a mode in it then isn't listed.", "local_modes": "In r²SCAN none was found about O#1, whose motion is shared among the host's own modes, or only weakly localised.", "light_atoms_in_r²SCAN": [{"atom": "O#1", "neighbours_Å": {"O#2": 1.332, "Si#3": 1.758}, "angle_between_them_°": 117, "principal_axes": [{"axis": "-0.51 -0.71 0.49", "force_constant_eV/Å²": 46.0, "own_wavenumber_cm⁻¹": 884, "quartiles_cm⁻¹": [310, 1120, 1170]}, {"axis": "-0.54 0.70 0.46", "force_constant_eV/Å²": 17.0, "own_wavenumber_cm⁻¹": 538, "quartiles_cm⁻¹": [340, 560, 630]}, {"axis": "-0.67 -0.03 -0.74", "force_constant_eV/Å²": 2.64, "own_wavenumber_cm⁻¹": 212, "quartiles_cm⁻¹": [150, 170, 200]}]}], "own_wavenumber_of_O#1_along_its_stiffest_axis": {"by_method_cm⁻¹": {"r²SCAN": 884, "HSE06": 990, "PBEsol": 841, "RPBE": 817, "r²SCAN on a shifted 2×2×2 k-mesh": 884}, "methods'_range_as_%_of_their_mean": 19.6}, "bonds_by_method_Å": {"O#1–O#2": {"r²SCAN": 1.332, "HSE06": 1.3, "PBEsol": 1.343, "RPBE": 1.357, "r²SCAN on a shifted 2×2×2 k-mesh": 1.333}}, "host_crystal": {"primitive_cell_Å": ["4.9192 0.0000 0.0000", "-2.4596 4.2602 0.0000", "0.0000 0.0000 5.4160"], "supercell_matrices": {"72 sites": [[-1, -2, -1], [1, 2, -1], [2, 0, -1]]}}, "run_times": ["r²SCAN relaxation, force constants and local modes, in VASP, in the small cell (73 atoms): 3,050 s on 16 vCPUs (AMD EPYC).", "HSE06 relaxation and displacements, in VASP, in the small cell (73 atoms): 5,423 s on 32 vCPUs (AMD EPYC).", "PBEsol relaxation and displacements, in VASP, in the small cell (73 atoms): 646 s on 16 vCPUs (AMD EPYC).", "RPBE relaxation and displacements, in VASP, in the small cell (73 atoms): 1,020 s on 16 vCPUs (AMD EPYC).", "r²SCAN relaxation and displacements, in VASP, in the small cell, on a 2×2×2 k-mesh (73 atoms): 2,802 s on 16 vCPUs (AMD EPYC).", "r²SCAN single point at another spin, in VASP, in the small cell (73 atoms): 234 s on 16 vCPUs (AMD EPYC)."]}